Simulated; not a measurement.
{"formula": "Sr3Ge5", "space_group": "P-62m", "property": "plasma frequency and Fermi velocity", "method": {"name": "r²SCAN", "program": "The DFT code and BoltzTraP2 26.3.1", "known_error": "In our tests on 28 metals, its plasma frequencies missed the measured ones by 13% in the median and were mostly too high, most of all in the magnets Fe and FeSn, at 1.7 and 2.6 times the measured."}, "notes": ["BoltzTraP2 interpolated the bands from 96 irreducible k-points. The sums over the Fermi surface are at 300 K, without spin–orbit coupling. The plasma frequency is Drude's, unscreened. All electrons are taken to have one mean free path λ, which isn't calculated. Correlations that make electrons heavier are left out."], "caution": "The crystal's structure or ground state is in some doubt; see the notes after the results.", "values": {"plasma_frequency_eV": 2.69, "rms_fermi_velocity_1e5_m_per_s": 4.62, "resistivity_times_mean_free_path_1e-16_ohm_m2": 33.7, "lowest_plasma_frequency_eV": 2.52, "highest_plasma_frequency_eV": 3.0, "resistivity_times_mean_free_path_along_best_axis_1e-16_ohm_m2": 26.1, "resistivity_times_mean_free_path_along_worst_axis_1e-16_ohm_m2": 39.4}, "structure": {"cell": {"a": 7.354, "c": 4.589}, "sites": [["Sr", "3f", 0.3365, 0, 0], ["Ge", "2d", "1/3", "2/3", 0.5], ["Ge", "3g", 0.6822, 0, 0.5]], "relaxed_in": "r²SCAN", "starting_structure": "a guess, made by putting other elements into another crystal's structure, and relaxing or resizing it with learned potentials"}, "ground_state": {"method": "r²SCAN", "program": "dft", "energy_above_hull_meV_per_atom": 18, "magnetic_order": "none"}, "notes_on_the_results": {"notes": ["The plasma frequency is 2.52 eV in the ab plane and 3.00 along c, with a root mean square of 2.69. On their own k-mesh, these sums have 0.35 states per eV and atom at the Fermi level.", "The resistivity times λ is 39.4 × 10⁻¹⁶ Ω m² in the ab plane and 26.1 along c, with a harmonic mean of 33.7.", "The remaining notes are on the crystal's structure and ground state.", "Learned potentials relaxed some other structures of this formula and put them higher, and DFT didn't calculate them, so one may still be lower."]}, "run_times": {"this_property": ["r²SCAN single point with band energies, 2 runs (8 atoms, 243 k-points): 22 s (bands at 48 k-points) and 26 s (bands at 96 k-points) on 4 vCPUs.", "r²SCAN single point with band energies (8 atoms, 243 k-points, bands at 320 k-points): 20 s on 16 vCPUs (AMD EPYC).", "BoltzTraP2, band interpolation and Boltzmann transport, 2 runs (8 atoms, 3 bands): 4 s (48 irreducible k-points) and 5 s (96 irreducible k-points) on 4 vCPUs (AMD EPYC).", "Together these used 9.1 vCPU-minutes."]}}